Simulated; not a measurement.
{"property": "local vibrational modes of a defect", "host": "α-quartz SiO₂", "formula": "SiO2", "defect": "C on a site of Si paired with Mg on a site of Si", "symbol": "C_Si–Mg_Si", "charge": "-1", "space_group_of_the_host": "P3_221", "series": ["Local modes of C on a site of Si paired with another defect, in α-quartz SiO₂", "Local modes of C_Si–Mg_Si in α-quartz SiO₂, by charge", "Local modes of C_Si–Mg_Si(-1) across hosts"], "method": "Every value is calculated by DFT, and not measured, in the plane-wave PAW program VASP 6.6.1, and is in the meta-GGA r²SCAN unless it's under another method's name. The cell has 72 sites, on the lattice of r²SCAN in our DFT code, with one mean-value k-point, a cutoff of 500 eV and the PAW files C_GW_new, Mg, O_GW_new and Si. Its charge has a uniform background, and its forces no correction for that. Each run began with a rough one in PBEsol, from neutral atoms, whose mismatch in charge can set off a BRMIX warning there. The form and spin that it starts from were the lowest at this charge in HSE06, in a search of many sites, shapes and spins in our DFT code, on an earlier build, in which this charge is stable for some Fermi levels. That leaves out states whose carrier spreads into the host's bands. Such a search misses a lower form in about 4% of cases. r²SCAN relaxed that start, and moved the light atom (C#1) by ±0.02 Å along three axes. The other force constants began as the perfect supercell's in r²SCAN, with guessed springs for new bonds. Those that a local mode needs were then calculated, by further moves along it, until at least 95% of it lay along calculated moves. That analysis is by our own code. To compare methods, the screened hybrid HSE06 and the GGAs PBEsol and RPBE were each set to relax the defect in that cell, and to move it there along the highest of those modes, up to three (only the highest of a degenerate set), allowing for a small change in their shape. All keep that one lattice. Each method's own would change its values. There is no dispersion term, spin–orbit coupling, temperature or zero-point expansion of the lattice.", "lab_check": "For modes of heavier atoms, r²SCAN passed a check against 45 measured lines in semiconductors, with none in an oxide. It found no mode for one. Its harmonic values of the rest were 2.0% off on average and 9% at worst, and its changes between defects in one host were 8% off, with the right sign in 269 of the 270 that were over 3%. HSE06 was about 2% off, and PBEsol and RPBE 3 to 4% too low. Over both H and heavier atoms, 45 isotope shifts were 4.6% off. Most of the measured lines were read in abstracts, reviews and tables, and no mode in a gap of the host's bands was among them.", "known_error": "In 95 defects in oxides, nitrides and other crystals with wide gaps, a cell of about twice this size changed local modes by 0.5% on average and 2.6% at most, but for one that relaxed otherwise. A 2×2×2 k-mesh changed those of about 120 defects by 0.2% on average and 3% at most. Harder PAW files at 950 eV changed 115 defects' modes by 0.5% on average and 7% at most. Moving every atom changed three defects' by at most 0.2%. A mode near a band's edge can count as local in one cell and not in another, and one can be missed if it's weakly localised, above all in a gap, or if it lies mostly on a displaced neighbour. Under 1,000 cm⁻¹ HSE06's values, which come from its forces, are now and then rough. ", "definitions": "A local mode here lies outside the perfect crystal's phonon bands (over 1% above their top, or in a gap and 2.5% clear of them), and has at least 30% of its kinetic energy on the light atoms and their neighbours. The defect's other atoms may have modes of their own, which are given apart, and only where they were calculated and lie over 2% above the bands. The point group is that of the atoms within about 3 Å of the defect, to 0.05 Å. Modes that it makes degenerate are given as one, at their mean, since the cell's shape and its k-points can split them, and can lower the point group too. Wavenumbers are harmonic unless they're called anharmonic, and are for each element's commonest isotope. Whether a mode shows in infrared absorption or Raman scattering isn't calculated. A light atom's force constants and own wavenumbers are with every other atom held, along its three principal axes, and aren't lines of a spectrum. Its quartiles are those of the wavenumbers among which its kinetic energy along that axis is shared once all atoms move. Inside the host's bands these are rough, since they rest mostly on the perfect crystal's force constants, and are no sharp lines. A small v is a vacancy.", "notes": ["PBEsol has no values, as its electrons didn't keep one state with a gap.", "RPBE has no values, as its electrons didn't keep one state with a gap."], "structure_in_r²SCAN": {"shape": "One Mg lies on a 4-fold site of Si, with 4 O at 1.88 to 2.02 Å. One C lies 0.77 Å from a 4-fold site of Si, with 3 O at 1.22 to 1.32 Å. Those two atoms are 3.15 Å apart.", "point_group": "C1", "atoms_Å": {"C#1": "0.000 0.000 0.000", "O#2": "-0.844 0.088 0.873", "O#3": "-0.251 -0.534 -1.181", "O#4": "1.245 0.405 0.170", "Mg#5": "-2.743 0.291 1.517", "O#6": "-0.812 2.249 -0.914"}, "largest_force_left_eV/Å": 0.005}, "electrons_in_r²SCAN": {"net_spin_μB": 1, "moments_in_the_atoms'_spheres_μB": {"O#6": 0.74}, "least_gap_within_one_spin_at_the_k_point_eV": 0.4, "energies_of_other_net_spins_above_it_unrelaxed_eV": {"3 μB": 5.77}}, "top_of_the_host's_phonon_bands_in_r²SCAN": "1226 cm⁻¹, from the force constants of a perfect cell of 144 sites. Those lack the long-range field of the longest longitudinal optical waves, which may lie higher, or in a gap. Without that field a gap among the optical bands can also close, and a mode in it then isn't listed.", "local_modes": [{"r²SCAN_wavenumber_cm⁻¹": 1732, "degeneracy": 1, "lies": "41% above the host's phonon bands", "motion": "It mainly stretches O#2–C#1.", "shares_of_its_kinetic_energy": {"C#1": 0.65, "O#2": 0.33}, "moves_for_a_longest_of_1": {"C#1": "0.70 -0.10 -0.71", "O#2": "-0.44 0.05 0.42", "O#3": "-0.01 0.03 0.07", "O#4": "-0.07 -0.01 0.03"}, "changes_of_bonds_with_those_moves": {"C#1–O#2": 1.61, "C#1–O#3": -0.61, "C#1–O#4": -0.61}, "direction_of_C#1's_move": "45° from the c axis", "isotopes_in_r²SCAN": [{"change": "¹³C in place of ¹²C at C#1", "wavenumber_cm⁻¹": 1688, "shift_cm⁻¹": -44.0}, {"change": "¹⁸O in place of ¹⁶O at O#2", "wavenumber_cm⁻¹": 1701, "shift_cm⁻¹": -31.1}], "by_method_cm⁻¹": {"r²SCAN": 1732, "HSE06": 1785}, "methods'_range_as_%_of_their_mean": 3.0}, {"r²SCAN_wavenumber_cm⁻¹": 1344, "degeneracy": 1, "lies": "10% above the host's phonon bands", "shares_of_its_kinetic_energy": {"C#1": 0.63, "O#4": 0.13, "O#3": 0.12}, "moves_for_a_longest_of_1": {"C#1": "0.67 0.40 0.62", "O#2": "-0.07 -0.02 -0.04", "O#3": "-0.09 -0.17 -0.33", "O#4": "-0.35 -0.12 -0.12"}, "changes_of_bonds_with_those_moves": {"C#1–O#3": 1.22, "C#1–O#4": -1.22}, "direction_of_C#1's_move": "51° from the c axis", "isotopes_in_r²SCAN": [{"change": "¹³C in place of ¹²C at C#1", "wavenumber_cm⁻¹": 1312, "shift_cm⁻¹": -32.4}], "by_method_cm⁻¹": {"r²SCAN": 1344, "HSE06": 1392}, "methods'_range_as_%_of_their_mean": 3.5}], "light_atoms_in_r²SCAN": [{"atom": "C#1", "neighbours_Å": {"O#2": 1.217, "O#3": 1.319, "O#4": 1.32}, "principal_axes": [{"axis": "-0.69 0.11 0.72", "force_constant_eV/Å²": 92.3, "own_wavenumber_cm⁻¹": 1446, "quartiles_cm⁻¹": [750, 1730, 1730]}, {"axis": "-0.69 -0.39 -0.60", "force_constant_eV/Å²": 58.5, "own_wavenumber_cm⁻¹": 1151, "quartiles_cm⁻¹": [870, 1340, 1340]}, {"axis": "-0.22 0.91 -0.35", "force_constant_eV/Å²": 21.9, "own_wavenumber_cm⁻¹": 705, "quartiles_cm⁻¹": [690, 760, 820]}]}], "bonds_by_method_Å": {"C#1–O#2": {"r²SCAN": 1.217, "HSE06": 1.211}}, "host_crystal": {"primitive_cell_Å": ["4.9192 0.0000 0.0000", "-2.4596 4.2602 0.0000", "0.0000 0.0000 5.4160"], "supercell_matrices": {"72 sites": [[-1, -2, -1], [1, 2, -1], [2, 0, -1]]}}, "run_times": ["r²SCAN relaxation, force constants and local modes, in VASP, in the small cell, begun again by direct minimisation as density mixing had failed (72 atoms): 11,217 s on 16 vCPUs (AMD EPYC).", "HSE06 relaxation and displacements, in VASP, in the small cell (72 atoms): 4,191 s on 32 vCPUs (AMD EPYC).", "PBEsol relaxation and displacements, in VASP, in the small cell (72 atoms): 2,293 s on 16 vCPUs (Intel Xeon).", "RPBE relaxation and displacements, in VASP, in the small cell, begun again by direct minimisation as density mixing had failed (72 atoms): 7,270 s on 16 vCPUs (AMD EPYC).", "r²SCAN single point at another spin, in VASP, in the small cell (72 atoms): 220 s on 16 vCPUs (AMD EPYC)."]}